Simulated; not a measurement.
{"series": "Wet etching of SiH₂(SiH₃)–SiH₃ by H₂O₂, as an oxidant", "what_changes": "the number of explicit waters", "about": "These values are gathered from the members' own records, and the series may have further members that aren't given here. A pair of members is compared in the methods that have both. The methods disagree on it if two put it in opposite orders, each by more than any stated margin, and it's otherwise too close to tell if one is within that margin. Signs are counted likewise. A percentage is null where the mean size is within the margin. Agreement between methods doesn't show that they're right.", "quantities": [{"quantity": "the free-energy barrier at 25 °C, in kJ/mol, as the largest rise from the separate reactants, their complex or an intermediate", "methods_and_checks": ["Each cluster is a free molecule, whose name gives the bond that breaks after a dash, or as atoms 1 and 2 of its SMILES, and one step's rate isn't a film's etch rate. The functionals' values are def2-TZVPD single points by PySCF 2.15.1, in SMD water unless another continuum is named, on B3LYP-D4's structures, which a learned potential proposed, and with B3LYP-D4's vibrations. Any CCSD(T) is Psi4 1.11's DLPNO, with MP2's correction to the basis limit and ωB97M-V's solvation. The separate reactants are the cluster alone, and the etchant with its waters, each at 1 mol/L but for water, which is pure. Every method's barrier is along the path whose top is the lowest found by ωB97M-V, though it may start from a minimum beside that path, and every method's highest free energy is on that same path, which needn't be the lowest by the other methods. These calculations missed their check against measurements. ωB97M-V's barriers are 13 kJ/mol (17%) off on average for molecules in water, and order 49 of 53 clearly different pairs rightly, but its differences are about as far off as the measured ones are large. Against films' etch rates it's 27 kJ/mol (30%) off for Si, Ge and their compounds, and 44 (54%) too low for metals' oxides. It orders only 24 of 35 clear pairs of films rightly, and wrongly makes nitride faster than silica in dilute HF, and Ge slower than Si in H₂O₂.", "In our oxidations by peroxides, ωB97M-V is on average 14 kJ/mol (about 12% of the barrier) above CCSD(T) at 100 highest saddles whose O–O is over 1.7 Å, by up to 49, but on average level with it at 292 shorter ones. So a barrier with a long O–O is probably too high, and its choice between two mechanisms with unlike O–O lengths is unreliable.", "The products' complex is the lowest oxidised form that was found, which may lie further steps beyond the last saddle."], "members": [{"member": "no further water molecules", "note": "Oxidation in one step. Its record lists a doubt.", "ωB97M-V": 158.2, "LC-ωPBE-D3(BJ)": 172.1, "ωB97M-V in C-PCM": 169.2}, {"member": "1 further water molecule", "note": "Oxidation in several steps.", "ωB97M-V": 137.1, "PBE0-D3(BJ)": 139.0, "LC-ωPBE-D3(BJ)": 150.7, "ωB97M-V in C-PCM": 149.4}, {"member": "2 further water molecules", "note": "Oxidation in several steps. Its record lists a doubt.", "ωB97M-V": 125.7, "PBE0-D3(BJ)": 128.5, "r²SCAN-D4": 122.7, "LC-ωPBE-D3(BJ)": 139.6, "CCSD(T)": 138.0, "ωB97M-V in C-PCM": 135.1}, {"member": "3 further water molecules", "note": "Oxidation in several steps.", "ωB97M-V": 134.6, "PBE0-D3(BJ)": 119.3, "r²SCAN-D4": 95.1, "LC-ωPBE-D3(BJ)": 153.9, "CCSD(T)": 140.4, "ωB97M-V in C-PCM": 144.3}, {"member": "4 further water molecules", "note": "Oxidation in several steps. Its record lists a doubt.", "ωB97M-V": 118.6, "PBE0-D3(BJ)": 108.9, "r²SCAN-D4": 85.3, "LC-ωPBE-D3(BJ)": 134.5, "CCSD(T)": 124.4, "ωB97M-V in C-PCM": 125.2}, {"member": "6 further water molecules", "note": "Oxidation in several steps.", "ωB97M-V": 123.3, "PBE0-D3(BJ)": 107.2, "r²SCAN-D4": 78.3, "LC-ωPBE-D3(BJ)": 144.3, "ωB97M-V in C-PCM": 133.5}]}, {"quantity": "the path's highest free energy above the separate reactants at 25 °C, in kJ/mol", "methods_and_checks": ["Each cluster is a free molecule, whose name gives the bond that breaks after a dash, or as atoms 1 and 2 of its SMILES, and one step's rate isn't a film's etch rate. The functionals' values are def2-TZVPD single points by PySCF 2.15.1, in SMD water unless another continuum is named, on B3LYP-D4's structures, which a learned potential proposed, and with B3LYP-D4's vibrations. Any CCSD(T) is Psi4 1.11's DLPNO, with MP2's correction to the basis limit and ωB97M-V's solvation. The separate reactants are the cluster alone, and the etchant with its waters, each at 1 mol/L but for water, which is pure. Every method's barrier is along the path whose top is the lowest found by ωB97M-V, though it may start from a minimum beside that path, and every method's highest free energy is on that same path, which needn't be the lowest by the other methods. These calculations missed their check against measurements. ωB97M-V's barriers are 13 kJ/mol (17%) off on average for molecules in water, and order 49 of 53 clearly different pairs rightly, but its differences are about as far off as the measured ones are large. Against films' etch rates it's 27 kJ/mol (30%) off for Si, Ge and their compounds, and 44 (54%) too low for metals' oxides. It orders only 24 of 35 clear pairs of films rightly, and wrongly makes nitride faster than silica in dilute HF, and Ge slower than Si in H₂O₂.", "In our oxidations by peroxides, ωB97M-V is on average 14 kJ/mol (about 12% of the barrier) above CCSD(T) at 100 highest saddles whose O–O is over 1.7 Å, by up to 49, but on average level with it at 292 shorter ones. So a barrier with a long O–O is probably too high, and its choice between two mechanisms with unlike O–O lengths is unreliable.", "The products' complex is the lowest oxidised form that was found, which may lie further steps beyond the last saddle."], "members": [{"member": "no further water molecules", "ωB97M-V": 158.2, "LC-ωPBE-D3(BJ)": 172.1, "ωB97M-V in C-PCM": 169.2}, {"member": "1 further water molecule", "ωB97M-V": 137.1, "PBE0-D3(BJ)": 139.0, "LC-ωPBE-D3(BJ)": 150.7, "ωB97M-V in C-PCM": 149.4}, {"member": "2 further water molecules", "ωB97M-V": 125.7, "PBE0-D3(BJ)": 128.5, "r²SCAN-D4": 122.7, "LC-ωPBE-D3(BJ)": 139.6, "CCSD(T)": 138.0, "ωB97M-V in C-PCM": 135.1}, {"member": "3 further water molecules", "ωB97M-V": 134.6, "PBE0-D3(BJ)": 119.3, "r²SCAN-D4": 95.1, "LC-ωPBE-D3(BJ)": 153.9, "CCSD(T)": 140.4, "ωB97M-V in C-PCM": 144.3}, {"member": "4 further water molecules", "ωB97M-V": 118.6, "PBE0-D3(BJ)": 108.9, "r²SCAN-D4": 85.3, "LC-ωPBE-D3(BJ)": 134.5, "CCSD(T)": 124.4, "ωB97M-V in C-PCM": 125.2}, {"member": "6 further water molecules", "ωB97M-V": 123.3, "PBE0-D3(BJ)": 107.2, "r²SCAN-D4": 78.3, "LC-ωPBE-D3(BJ)": 144.3, "ωB97M-V in C-PCM": 133.5}]}]}